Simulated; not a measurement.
{"formula": "Ni15GaSi4", "space_group": "P4/mmm", "property": "Bader charges", "method": {"name": "r²SCAN, with Bader's analysis of the density", "program": "our DFT code", "known_error": "In our tests on over 100 crystals, our DFT code's and VASP's mean charges of an element differed by 0.01 e in the median, and by about 0.3 e at most, in perchlorates, where our DFT code's match a calculation with all the electrons."}, "notes": ["A Bader charge is not an oxidation state: in a salt it's usually smaller, and in an alloy it also counts how the atoms share the space.", "Our own script averages the atoms' charges, and gives any maximum of the density on a bond between two like atoms of a non-metal or metalloid to those atoms.", "Electrons between the atoms, as in an electride, count as an atom's unless the density has a maximum there."], "caution": "The crystal's structure or ground state is in some doubt; see the notes after the results.", "structure": {"cell": {"a": 3.48, "c": 17.396}, "sites": [["Ni", "1a", 0, 0, 0], ["Ni", "2e", 0, 0.5, 0.5], ["Ni", "2g", 0, 0, 0.2032], ["Ni", "2g", 0, 0, 0.4009], ["Ni", "4i", 0, 0.5, 0.1044], ["Ni", "4i", 0, 0.5, 0.3017], ["Ga", "1c", 0.5, 0.5, 0], ["Si", "2h", 0.5, 0.5, 0.201], ["Si", "2h", 0.5, 0.5, 0.4006]], "relaxed_in": "r²SCAN", "starting_structure": "a guess, made by putting other elements into another crystal's structure, and relaxing or resizing it with learned potentials"}, "values": {"mean_charges_e": {"Ni": -0.15, "Ga": 0.46, "Si": 0.46}, "mean_basin_volumes_Å3": {"Ni": 10.5, "Ga": 10.8, "Si": 10.7}}, "ground_state": {"method": "r²SCAN", "program": "our DFT code", "energy_above_hull_meV_per_atom": 0, "magnetic_order": "ferromagnetic", "kind_of_order_is_decided_in_this_method": false}, "notes_on_the_results": {"notes": ["The remaining notes are on the crystal's structure and ground state.", "The magnetic order is undecided, since the lowest states are too close to rank with confidence. DFT often gives a metal weak moments that the real one lacks, so this one's may not be real."]}, "run_times": {"this_property": ["Our DFT code, r²SCAN single point with Bader charges (20 atoms, 1,024 k-points, spin-polarised): 2.6 min on 16 vCPUs (AMD EPYC)."]}}